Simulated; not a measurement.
{"material": "P4/mmm TiAlN₂(001) [rock salt (100)] on R-3m Bi₂Te₃(0001)", "family": "metals on semiconductors and insulators", "design": {"substrate": "Bi2Te3", "film": "TiAlN2", "fit": 1}, "method": "One abrupt interface between two stoichiometric slabs in vacuum, at 0 K, with the film strained to the substrate. Indices are on the axes of each space group's standard setting. Each crystal was relaxed beforehand in r²SCAN+rVV10 in VASP. The learned potential PET-MAD ranked its faces and endings, and with D3 chose the arrangement, and but for magnetic metals and some other magnets set the film's thinning and inner displacements and each slab's far face, which DFT holds as they are. r²SCAN+rVV10 in our DFT code (PAW, 480 eV, dipole correction) relaxed up to 6 Å on each side of the interface, and the same atoms of each slab alone, for up to three pairs of endings. The values are those of the pair with the highest work of separation less the cost of its two cuts, which is the potential's less what the bare slabs gain in DFT. Band edges are those of the unstrained bulk crystals in HSE06, plus any spin–orbit shift, lined up by the atoms' potentials in each slab's middle, and followed to the interface along any field there. The spin–orbit shifts of Bi₂Te₃ are HSE06's own, on that build. They're how far the whole zone's edges move, against the mean potential, when the coupling is turned on.", "check_against_measurements": {"summary": "The barriers were compared with published measurements on 249 pairs, whatever face was measured and with a pair's two barriers related by its measured gap, and were 0.45 eV off for electrons and 0.53 for holes (root mean square), with the largest misses on wide gaps. Their differences between two substrates under one metal beat predicting none, though for electrons only narrowly without the gaps of over 5 eV, but those between two metals on one substrate didn't: they were 0.44 eV off against 0.38, though 70% of those measured at 0.2 eV or more had the right sign. The works were compared with those of 62 pairs, mostly from liquid drops on ceramics or glass and then raised by 28% (the median by which the solid metals' calculated surface energies exceed their liquids' measured surface tensions), and were 0.76 J/m² too high on average, most of all on nitrides, SiC and diamond, and their differences were worse than predicting none (1.04 against 0.54 J/m²). The dipole is unchecked. Where two metals' barriers were calculated to differ by 0.65 eV or more, the measured difference was typically a third of that, so a ranking of metals is the calculation's, and may not hold in real contacts. The 25 electron barriers that were calculated at 0.6 eV or less, with 1.5 eV or more for holes, were 0.5 eV too low on average. About a fifth of the library was added after this comparison: most of its magnets, ordered alloys and semimetals, every crystal of over 24 atoms, and those with Pr, Nd or a noble gas. Eleven electron barriers with those metals, seven of them Cr's, were then 0.77 eV off, or 0.43 without Cr on BN, which was 2.2 eV too low. Three more were stopped unfinished.", "properties": {"electron barrier": {"bar": "missed, with an error in a change of substrate of 0.63 eV, against a bar of 0.40 and 1.31 for predicting no change", "least_change_taken_as_resolved": "0.65 eV"}, "hole barrier": {"bar": "missed, with an error in a change of substrate of 0.80 eV, against a bar of 0.40 and 1.71 for predicting no change", "least_change_taken_as_resolved": "0.8 eV"}}, "failed": {"a barrier's change between two metals on one substrate": "an error of 0.44 eV, against a bar of 0.40 and 0.38 for predicting no change", "work of separation": "an error in a change of 1.04 J/m², against a bar of 0.45 and 0.54 for predicting no change"}}, "known_limit": "Against measurements of liquid metals on crystals with a gap, this method's works of separation did worse than predicting no change. They are those of ideal, clean faces, and can be many times the measured ones, above all on diamond, SiC and nitrides. Our DFT code often warns that a k-mesh, which is shifted off Γ, lacks the crystal's symmetry. For 107 bulk crystals with that warning, the HSE06 gaps were within 0.1 eV of VASP's. Its effect on the slabs is untested.", "warnings": ["Under this face, TiAlN₂'s ordered cell has planes with unlike shares of Al and Ti, where a random alloy's are alike. So its bare levels and the values belong to this ordering and ending, and needn't be the alloy's.", "TiAlN₂ is a small ordered cell, which stands for a crystal whose mixed atoms are usually disordered.", "Nothing tests how far the two crystals would react in time, or whether this interface could be grown. Other faces, endings or oxygen contents can give very different values."], "caution": "Some of these results are doubtful; see the notes after them.", "substrate": {"formula": "Bi2Te3", "space_group": "R-3m", "lattice_lengths_A": [4.393, 4.393, 31.582], "face": "(0001)", "cells_in_the_ending": 1, "outer_planes_before_relaxing": "Te, Bi at 1.7 Å", "on_the_relaxed_bare_face": "each element's outermost atom lies at a depth of 0.0 Å for Te and 1.7 Å for Bi", "hse06_gap_eV": 0.08, "r2scan_rvv10_gap_without_spin_orbit_coupling_eV": 0.72, "spin_orbit_coupling_included": true, "bare_ionisation_energy_eV": 5.3, "bare_electron_affinity_eV": 5.21}, "film": {"formula": "TiAlN2", "space_group": "P4/mmm", "lattice_lengths_A": [2.923, 2.923, 4.207], "face": "(001)", "cells_in_the_ending": 1, "outer_planes_before_relaxing": "TiN, AlN at 2.1 Å", "on_the_relaxed_bare_face": "each element's outermost atom lies at a depth of 0.0 Å for N, 0.1 Å for Ti and 2.1 Å for Al", "note": "The lattice lengths are the unstrained crystal's, and the bare levels the strained film's.", "bare_work_function_eV": 1.63}, "fit": "12 cells of TiAlN₂(001) on 6 of Bi₂Te₃(0001), with [100] along [1-210], in 100.3 Å² and 234 atoms; the film is strained by +2.3% and −4.4% in the plane and +1.3% along its normal", "values": {"electron_barrier_eV": null, "hole_barrier_eV": null, "work_of_separation_J_per_m2": 0.94, "shortest_distance_across_A": 2.93, "interface_dipole_eV": null}, "standard_errors": {"electron_barrier_eV": null, "hole_barrier_eV": null, "interface_dipole_eV": null}, "definitions": {"electron_barrier_eV": "The substrate's conduction edge less the Fermi level.", "hole_barrier_eV": "The Fermi level less the substrate's valence edge.", "work_of_separation_J_per_m2": "The energy to part the interface into two relaxed slabs, with the film still strained.", "shortest_distance_across_A": "The shortest distance between an atom of the substrate and one of the film.", "interface_dipole_eV": "How far joining raises the film's levels against the substrate's, from where a common vacuum level puts them.", "standard_errors": "Rough allowances for tied endings, a field in a slab, charge in r²SCAN's bands or a semimetal's gap on the k-mesh. They aren't statistical, and leave out the method's own error."}, "search": ["the learned potential PET-MAD, with D3's dispersion, relaxed 32 placings of 2 pairs of endings, and has a work of separation of 1.09 J/m² for this one", "Bi₂Te₃ ends, before relaxing and in one cell of its face, in Te, Bi at 1.7 Å", "TiAlN₂ ends, before relaxing and in one cell of its face, in TiN, AlN at 2.1 Å", "TiAlN₂'s indices are on its ordered cell's axes, and its (001) is the (100) face of its parent rock salt"], "other_endings": null, "bonding": "shortest distance across 2.93 Å (Ti–Te, the film's atom first); contacts within 1.17 times their covalent radii and 0.7 Å of both atoms' shortest: Ti–Te 8.0 per nm² at 2.93–3.48 Å", "structure": {"cell_A": [[-8.786, 0.0, 0.0], [2.197, -11.414, 0.0], [0.0, 0.0, 56.0]], "symbols": "Te Bi Te Bi Te Te Bi Te Bi Te Te Bi Te Bi Te Te Bi Te Bi Te Te Bi Te Bi Te Te Bi Te Bi Te Te Bi Te Bi Te Te Bi Te Bi Te Te Bi Te Bi Te Te Bi Te Bi Te Te Bi Te Bi Te Te Bi Te Bi Te Te Bi Te Bi Te Te Bi Te Bi Te Te Bi Te Bi Te Te Bi Te Bi Te Te Bi Te Bi Te Te Bi Te Bi Te Al N Ti N Al N Ti N Al N Ti N Al N Ti N Al N Ti N Al N Ti N Al N Ti N Al N Ti N Al N Ti N Al N Ti N Al N Ti N Al N Ti N Al N Ti N Al N Ti N Al N Ti N Al N Ti N Al N Ti N Al N Ti N Al N Ti N Al N Ti N Al N Ti N Al N Ti N Al N Ti N Al N Ti N Al N Ti N Al N Ti N Al N Ti N Al N Ti N Al N Ti N Al N Ti N Al N Ti N Al N Ti N Al N Ti N Al N Ti N Al N Ti N Al N Ti N", "substrate_atoms": 90, "positions_from_the_learned_potential_A": [[-4.39, -7.6, 6.94], [-2.19, -6.34, 8.65], [-4.39, -5.07, 10.71], [-4.39, -7.61, 12.75], [-2.2, -6.34, 14.47], [-4.39, -5.07, 17.48], [-2.2, -3.8, 19.2], [-2.2, -6.34, 21.24], [-4.39, -5.07, 23.28], [-2.2, -3.8, 25.0], [-2.2, -6.34, 28.01], [-4.39, -5.07, 29.73], [-4.42, -7.58, 31.9], [-2.21, -6.31, 33.8], [-4.29, -4.96, 35.63], [-6.58, -3.8, 6.94], [-4.39, -2.53, 8.65], [-6.59, -1.26, 10.71], [-6.59, -3.8, 12.75], [-4.39, -2.54, 14.47], [-6.59, -1.27, 17.48], [-4.39, -0.0, 19.2], [-4.39, -2.54, 21.24], [-6.59, -1.27, 23.28], [-4.39, -0.0, 25.0], [-4.39, -2.54, 28.01], [-6.59, -1.27, 29.73], [-6.65, -3.86, 31.93], [-4.38, -2.55, 33.74], [-6.5, -1.3, 35.53], [0.01, -7.6, 6.94], [-6.58, -6.34, 8.65], [0.0, -5.07, 10.71], [0.0, -7.61, 12.75], [-6.59, -6.34, 14.47], [0.0, -5.07, 17.48], [-6.59, -3.8, 19.2], [-6.59, -6.34, 21.24], [0.0, -5.07, 23.28], [-6.59, -3.8, 25.0], [-6.59, -6.34, 28.01], [-0.0, -5.07, 29.73], [0.05, -7.56, 31.92], [-6.59, -6.34, 33.87], [-0.05, -4.96, 35.58], [-2.19, -3.8, 6.94], [0.01, -2.53, 8.65], [-2.19, -1.26, 10.71], [-2.2, -3.8, 12.75], [-0.0, -2.54, 14.47], [-2.2, -1.27, 17.48], [-0.0, -0.0, 19.2], [-0.0, -2.54, 21.24], [-2.2, -1.27, 23.28], [-0.0, -0.0, 25.0], [0.0, -2.54, 28.01], [-2.2, -1.27, 29.73], [-2.16, -3.85, 31.87], [-0.02, -2.52, 33.79], [-2.32, -1.25, 35.55], [-2.19, -11.41, 6.94], [0.01, -10.14, 8.65], [-2.19, -8.87, 10.71], [-2.2, -11.41, 12.75], [-0.0, -10.15, 14.47], [-2.2, -8.88, 17.48], [-0.0, -7.61, 19.2], [-0.0, -10.15, 21.24], [-2.2, -8.88, 23.28], [-0.0, -7.61, 25.0], [0.0, -10.15, 28.01], [-2.2, -8.88, 29.73], [-2.2, -11.41, 31.81], [-0.07, -10.16, 33.8], [-2.28, -8.89, 35.67], [-6.58, -11.41, 6.94], [-4.39, -10.14, 8.65], [-6.59, -8.87, 10.71], [-6.59, -11.41, 12.75], [-4.39, -10.15, 14.47], [-6.59, -8.88, 17.48], [-4.39, -7.61, 19.2], [-4.39, -10.15, 21.24], [-6.59, -8.88, 23.28], [-4.39, -7.61, 25.0], [-4.39, -10.15, 28.01], [-6.59, -8.88, 29.73], [2.15, -11.37, 31.86], [-4.37, -10.17, 33.8], [-6.59, -9.06, 35.57], [-5.13, -11.24, 48.97], [-5.96, -1.26, 49.06], [-5.95, -1.26, 46.88], [-5.13, -11.25, 46.87], [-5.13, -11.25, 44.77], [-5.95, -1.26, 44.77], [-5.95, -1.26, 42.67], [-5.13, -11.25, 42.68], [-5.12, -11.24, 40.54], [-5.95, -1.26, 40.56], [-5.97, -1.26, 38.43], [-5.13, -11.23, 38.54], [-7.51, -2.68, 48.97], [-6.14, -4.11, 49.06], [-6.13, -4.11, 46.88], [-7.51, -2.69, 46.87], [-7.51, -2.69, 44.77], [-6.13, -4.11, 44.77], [-6.14, -4.11, 42.67], [-7.51, -2.68, 42.68], [-7.51, -2.68, 40.55], [-6.14, -4.1, 40.59], [-6.14, -4.12, 38.51], [-7.52, -2.7, 38.54], [-7.69, -5.54, 48.97], [-6.32, -6.97, 49.06], [-6.32, -6.97, 46.88], [-7.69, -5.54, 46.87], [-7.69, -5.54, 44.77], [-6.32, -6.97, 44.77], [-6.32, -6.97, 42.68], [-7.69, -5.54, 42.69], [-7.69, -5.53, 40.58], [-6.32, -6.98, 40.6], [-6.32, -6.98, 38.56], [-7.68, -5.55, 38.59], [0.91, -8.39, 48.97], [-6.51, -9.82, 49.06], [-6.5, -9.82, 46.88], [0.91, -8.39, 46.87], [0.91, -8.39, 44.77], [-6.5, -9.82, 44.77], [-6.5, -9.82, 42.67], [0.91, -8.4, 42.69], [0.92, -8.4, 40.58], [-6.5, -9.82, 40.58], [-6.5, -9.81, 38.45], [0.9, -8.38, 38.58], [-2.2, -11.24, 48.97], [-3.03, -1.26, 49.06], [-3.02, -1.26, 46.88], [-2.2, -11.25, 46.87], [-2.2, -11.25, 44.77], [-3.02, -1.26, 44.77], [-3.03, -1.26, 42.67], [-2.2, -11.25, 42.68], [-2.2, -11.26, 40.54], [-3.02, -1.26, 40.56], [-3.01, -1.26, 38.43], [-2.19, -11.25, 38.52], [-4.58, -2.68, 48.97], [-3.21, -4.11, 49.06], [-3.21, -4.11, 46.88], [-4.58, -2.69, 46.87], [-4.58, -2.69, 44.77], [-3.21, -4.11, 44.77], [-3.21, -4.11, 42.67], [-4.58, -2.68, 42.68], [-4.57, -2.67, 40.54], [-3.21, -4.1, 40.57], [-3.22, -4.12, 38.46], [-4.59, -2.68, 38.52], [-4.76, -5.54, 48.97], [-3.39, -6.97, 49.06], [-3.39, -6.97, 46.88], [-4.76, -5.54, 46.87], [-4.76, -5.54, 44.77], [-3.39, -6.97, 44.77], [-3.39, -6.97, 42.68], [-4.76, -5.53, 42.69], [-4.76, -5.53, 40.6], [-3.39, -6.97, 40.61], [-3.39, -6.97, 38.55], [-4.78, -5.56, 38.64], [-4.95, -8.39, 48.97], [-3.58, -9.82, 49.06], [-3.57, -9.82, 46.88], [-4.94, -8.39, 46.87], [-4.94, -8.39, 44.77], [-3.57, -9.82, 44.77], [-3.58, -9.83, 42.67], [-4.94, -8.4, 42.69], [-4.95, -8.41, 40.57], [-3.58, -9.83, 40.58], [-3.56, -9.81, 38.48], [-4.93, -8.38, 38.56], [0.73, -11.24, 48.97], [-0.1, -1.26, 49.06], [-0.09, -1.26, 46.88], [0.73, -11.25, 46.87], [0.73, -11.25, 44.77], [-0.09, -1.26, 44.77], [-0.1, -1.26, 42.67], [0.73, -11.25, 42.68], [0.73, -11.25, 40.55], [-0.1, -1.26, 40.57], [-0.1, -1.26, 38.5], [0.74, -11.23, 38.54], [-1.65, -2.68, 48.97], [-0.28, -4.11, 49.06], [-0.28, -4.11, 46.88], [-1.65, -2.69, 46.87], [-1.65, -2.69, 44.77], [-0.28, -4.11, 44.77], [-0.28, -4.11, 42.67], [-1.65, -2.68, 42.68], [-1.66, -2.69, 40.54], [-0.28, -4.11, 40.58], [-0.28, -4.13, 38.46], [-1.65, -2.71, 38.54], [-1.83, -5.54, 48.97], [-0.46, -6.97, 49.06], [-0.46, -6.97, 46.88], [-1.83, -5.54, 46.87], [-1.83, -5.54, 44.77], [-0.46, -6.97, 44.77], [-0.46, -6.96, 42.68], [-1.83, -5.54, 42.69], [-1.83, -5.52, 40.57], [-0.46, -6.96, 40.6], [-0.47, -6.96, 38.56], [-1.85, -5.55, 38.56], [-2.02, -8.39, 48.97], [-0.65, -9.82, 49.06], [-0.64, -9.82, 46.88], [-2.02, -8.39, 46.87], [-2.02, -8.39, 44.77], [-0.64, -9.82, 44.77], [-0.64, -9.83, 42.67], [-2.02, -8.4, 42.69], [-2.02, -8.4, 40.6], [-0.64, -9.83, 40.59], [-0.65, -9.81, 38.51], [-2.01, -8.37, 38.66]], "relaxed_positions_A": [[-4.39, -7.6, 6.94], [-2.19, -6.34, 8.65], [-4.39, -5.07, 10.71], [-4.39, -7.61, 12.75], [-2.2, -6.34, 14.47], [-4.39, -5.07, 17.48], [-2.2, -3.8, 19.2], [-2.2, -6.34, 21.24], [-4.39, -5.07, 23.28], [-2.2, -3.8, 25.0], [-2.2, -6.34, 28.01], [-4.39, -5.07, 29.73], [-4.4, -7.59, 31.87], [-2.21, -6.31, 33.8], [-4.29, -4.93, 35.62], [-6.58, -3.8, 6.94], [-4.39, -2.53, 8.65], [-6.59, -1.26, 10.71], [-6.59, -3.8, 12.75], [-4.39, -2.54, 14.47], [-6.59, -1.27, 17.48], [-4.39, 0.0, 19.2], [-4.39, -2.54, 21.24], [-6.59, -1.27, 23.28], [-4.39, 0.0, 25.0], [-4.39, -2.54, 28.01], [-6.59, -1.27, 29.73], [-6.62, -3.85, 31.88], [-4.37, -2.54, 33.73], [-6.51, -1.27, 35.5], [0.01, -7.6, 6.94], [-6.58, -6.34, 8.65], [0.0, -5.07, 10.71], [0.0, -7.61, 12.75], [-6.59, -6.34, 14.47], [0.0, -5.07, 17.48], [-6.59, -3.8, 19.2], [-6.59, -6.34, 21.24], [0.0, -5.07, 23.28], [-6.59, -3.8, 25.0], [-6.59, -6.34, 28.01], [0.0, -5.07, 29.73], [0.04, -7.58, 31.89], [-6.56, -6.34, 33.82], [-0.04, -4.99, 35.56], [-2.19, -3.8, 6.94], [0.01, -2.53, 8.65], [-2.19, -1.26, 10.71], [-2.2, -3.8, 12.75], [0.0, -2.54, 14.47], [-2.2, -1.27, 17.48], [0.0, 0.0, 19.2], [0.0, -2.54, 21.24], [-2.2, -1.27, 23.28], [0.0, 0.0, 25.0], [0.0, -2.54, 28.01], [-2.2, -1.27, 29.73], [-2.16, -3.84, 31.85], [0.01, -2.55, 33.76], [-2.29, -1.23, 35.51], [-2.19, -11.41, 6.94], [0.01, -10.14, 8.65], [-2.19, -8.87, 10.71], [-2.2, -11.41, 12.75], [0.0, -10.15, 14.47], [-2.2, -8.88, 17.48], [0.0, -7.61, 19.2], [0.0, -10.15, 21.24], [-2.2, -8.88, 23.28], [0.0, -7.61, 25.0], [0.0, -10.15, 28.01], [-2.2, -8.88, 29.73], [-2.2, -11.4, 31.78], [-0.04, -10.15, 33.78], [-2.3, -8.87, 35.66], [-6.58, -11.41, 6.94], [-4.39, -10.14, 8.65], [-6.59, -8.87, 10.71], [-6.59, -11.41, 12.75], [-4.39, -10.15, 14.47], [-6.59, -8.88, 17.48], [-4.39, -7.61, 19.2], [-4.39, -10.15, 21.24], [-6.59, -8.88, 23.28], [-4.39, -7.61, 25.0], [-4.39, -10.15, 28.01], [-6.59, -8.88, 29.73], [2.17, -11.39, 31.85], [-4.36, -10.15, 33.77], [-6.59, -9.01, 35.54], [-5.13, -11.24, 48.99], [-5.96, -1.26, 49.07], [-5.95, -1.26, 46.89], [-5.13, -11.25, 46.89], [-5.13, -11.25, 44.79], [-5.95, -1.26, 44.79], [-5.95, -1.25, 42.67], [-5.13, -11.25, 42.69], [-5.12, -11.24, 40.53], [-5.95, -1.25, 40.56], [-5.97, -1.26, 38.38], [-5.13, -11.23, 38.51], [-7.51, -2.68, 48.99], [-6.14, -4.11, 49.07], [-6.14, -4.11, 46.89], [-7.51, -2.69, 46.89], [-7.51, -2.69, 44.79], [-6.14, -4.11, 44.79], [-6.13, -4.1, 42.68], [-7.51, -2.68, 42.69], [-7.51, -2.68, 40.54], [-6.14, -4.1, 40.57], [-6.13, -4.12, 38.47], [-7.52, -2.69, 38.51], [-7.69, -5.54, 48.99], [-6.32, -6.97, 49.07], [-6.32, -6.97, 46.89], [-7.69, -5.54, 46.89], [-7.69, -5.54, 44.79], [-6.32, -6.97, 44.79], [-6.32, -6.97, 42.68], [-7.69, -5.53, 42.69], [-7.69, -5.53, 40.57], [-6.32, -6.98, 40.59], [-6.32, -6.98, 38.53], [-7.68, -5.55, 38.57], [0.91, -8.39, 48.99], [-6.51, -9.82, 49.07], [-6.5, -9.82, 46.89], [0.91, -8.39, 46.89], [0.91, -8.39, 44.79], [-6.5, -9.82, 44.79], [-6.5, -9.82, 42.67], [0.91, -8.4, 42.69], [0.91, -8.41, 40.57], [-6.5, -9.82, 40.57], [-6.5, -9.8, 38.4], [0.9, -8.38, 38.55], [-2.2, -11.24, 48.99], [-3.03, -1.26, 49.07], [-3.02, -1.26, 46.89], [-2.2, -11.25, 46.89], [-2.2, -11.25, 44.79], [-3.02, -1.26, 44.79], [-3.03, -1.26, 42.67], [-2.2, -11.25, 42.69], [-2.21, -11.26, 40.52], [-3.03, -1.26, 40.56], [-3.01, -1.26, 38.38], [-2.19, -11.25, 38.49], [-4.58, -2.68, 48.99], [-3.21, -4.11, 49.07], [-3.21, -4.11, 46.89], [-4.58, -2.69, 46.89], [-4.58, -2.69, 44.79], [-3.21, -4.11, 44.79], [-3.2, -4.1, 42.68], [-4.58, -2.68, 42.69], [-4.57, -2.67, 40.52], [-3.2, -4.1, 40.56], [-3.23, -4.13, 38.4], [-4.59, -2.68, 38.49], [-4.76, -5.54, 48.99], [-3.39, -6.97, 49.07], [-3.39, -6.97, 46.89], [-4.76, -5.54, 46.89], [-4.76, -5.54, 44.79], [-3.39, -6.97, 44.79], [-3.39, -6.96, 42.68], [-4.76, -5.53, 42.69], [-4.75, -5.53, 40.59], [-3.39, -6.96, 40.59], [-3.39, -6.97, 38.48], [-4.78, -5.56, 38.63], [-4.95, -8.39, 48.99], [-3.58, -9.82, 49.07], [-3.57, -9.82, 46.89], [-4.95, -8.39, 46.89], [-4.95, -8.39, 44.79], [-3.57, -9.82, 44.79], [-3.58, -9.83, 42.68], [-4.94, -8.39, 42.69], [-4.94, -8.41, 40.56], [-3.58, -9.83, 40.57], [-3.55, -9.8, 38.41], [-4.93, -8.38, 38.52], [0.73, -11.24, 48.99], [-0.1, -1.26, 49.07], [-0.1, -1.26, 46.89], [0.73, -11.25, 46.89], [0.73, -11.25, 44.79], [-0.1, -1.26, 44.79], [-0.09, -1.26, 42.67], [0.73, -11.25, 42.69], [0.73, -11.25, 40.54], [-0.09, -1.26, 40.56], [-0.1, -1.26, 38.47], [0.73, -11.23, 38.52], [-1.65, -2.68, 48.99], [-0.28, -4.11, 49.07], [-0.28, -4.11, 46.89], [-1.65, -2.69, 46.89], [-1.65, -2.69, 44.79], [-0.28, -4.11, 44.79], [-0.28, -4.11, 42.67], [-1.65, -2.68, 42.69], [-1.66, -2.7, 40.52], [-0.28, -4.11, 40.57], [-0.28, -4.14, 38.39], [-1.64, -2.7, 38.52], [-1.83, -5.54, 48.99], [-0.47, -6.97, 49.07], [-0.46, -6.97, 46.89], [-1.83, -5.54, 46.89], [-1.83, -5.54, 44.79], [-0.46, -6.97, 44.79], [-0.46, -6.96, 42.68], [-1.84, -5.54, 42.69], [-1.84, -5.52, 40.55], [-0.46, -6.95, 40.59], [-0.46, -6.96, 38.52], [-1.85, -5.55, 38.51], [-2.02, -8.39, 48.99], [-0.65, -9.82, 49.07], [-0.64, -9.82, 46.89], [-2.02, -8.39, 46.89], [-2.02, -8.39, 44.79], [-0.64, -9.82, 44.79], [-0.64, -9.83, 42.68], [-2.02, -8.4, 42.69], [-2.03, -8.4, 40.6], [-0.64, -9.83, 40.58], [-0.66, -9.81, 38.45], [-2.01, -8.38, 38.67]], "largest_force_eV_per_A": 0.068}, "notes_on_the_results": {"warnings": ["Spin–orbit coupling may close or invert Bi₂Te₃'s gap, so its edges may be out by a few tenths of an eV.", "The Fermi level has reached r²SCAN's own conduction band, whose carriers hold it back, so the barriers are less sure. The edges are read just behind the relaxed atoms.", "The comparison with measurements had no search of the whole zone, and took every spin–orbit shift from r²SCAN, so it doesn't test how the edges of Bi₂Te₃ are found here."], "why_null": "Values of electron_barrier_eV, hole_barrier_eV, interface_dipole_eV and other_endings that aren't known to be sound are left out."}, "run_times": ["structure search with the learned potential PET-MAD and D3 (234 atoms): 434 s on 16 vCPUs (AMD EPYC).", "r²SCAN+rVV10 potentials and edges of a bulk crystal in our DFT code (5 atoms): 7 s on 16 vCPUs (AMD EPYC).", "HSE06 band edges of a bulk crystal in our DFT code (5 atoms): 10 s on 16 vCPUs (AMD EPYC).", "r²SCAN+rVV10 relaxation of a slab in our DFT code, 5 runs (90 to 234 atoms): 44 to 1,243 s each on 16 vCPUs (AMD EPYC, Intel Xeon).", "r²SCAN+rVV10 single point of a slab in our DFT code, 2 runs (234 atoms): 480 to 565 s each on 60 vCPUs (Intel Xeon).", "r²SCAN+rVV10 single point of a slab in our DFT code, 3 runs (90 to 144 atoms): 111 to 170 s each on 16 vCPUs (AMD EPYC, Intel Xeon).", "HSE06 band edges of Bi₂Te₃, at listed points and over the zone, in our DFT code (5 atoms): 14 s on 16 vCPUs (AMD EPYC).", "HSE06 band edges of Bi₂Te₃ over the zone, without and with spin–orbit coupling, each started from r²SCAN, in our DFT code (5 atoms): 174 s on 16 vCPUs (Intel Xeon)."]}